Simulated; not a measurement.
{"property": "migration barrier, by several methods", "host": "Si", "host_structure": "diamond-cubic", "defect": "interstitial S", "charge": 0, "unpaired_electrons": 0, "definition": "The highest point of the lowest path that was found on which the guest can travel without end in at least one direction, counted from the defect's lowest form (a form is a relaxed local minimum), at a fixed charge and spin. As for diffusion in equilibrium, the path needn't pass through that form, though a guest that starts there has to get out of it first. The guest may take a host atom's site while that atom stays beside it (within 3.3 Å for the lowest form, unless the path has a lower one, and about 4.7 Å on the way, or 0.3 Å more in the larger cell). It leaves out the energy to form the defect, and any trapping at others. That path is r²SCAN's, for travel in all three dimensions. A rough first look in r²SCAN tried the charges +2, 0 and −2, and set aside −2, for which it had no lowest form that held its carriers. This one was taken as the lowest of the rest over part of the gap. It needn't be the stable one at a given Fermi level.", "in_every_method": "The structures are r²SCAN's, in fixed supercells on the host's r²SCAN lattice, and the other methods' values are at those. A method shares the doubts of those that it builds on. There is no zero-point, thermal or spin–orbit term, and the two functionals have no added dispersion term. The values are for supercells with no spin polarisation, and a state with opposite moments on two parts of the defect can be lower.", "check_against_measurements": "The measured barriers were of guests and vacancies, mostly in silicon, all under 2.1 eV, and none of a halogen. RPA+ and CCSD(T) came no nearer than r²SCAN. The search can miss a lower form or path, which no later method would mend, and a measured barrier can include trapping or be along a harder direction.", "methods": [{"method": "r²SCAN", "program": "dft", "how": "Plane-wave PAW DFT, on the host's r²SCAN lattice, with the supercell fixed and all atoms free. Forms were relaxed from many starts and joined by climbing-image elastic bands, in r²SCAN at 420 eV, in 64 sites with 2×2×2 k-points. The search then went on from its low forms and hops in 216 sites with one mean-value k-point. In all it took 42 relaxations and 47 bands in r²SCAN. r²SCAN's barrier is from single points on the deciding structures, at 520 eV with 2×2×2 k-points. Those runs were made earlier, and aren't among the times below.", "known_error": "It missed 20 measured barriers in covalent semiconductors by 0.11 eV on average (at worst 0.75 too low).", "barrier_eV": 1.48}, {"method": "HSE06", "program": "dft", "how": "r²SCAN's value, plus the change from r²SCAN to HSE06 in self-consistent single points, in 64 sites at 520 eV with 2×2×2 k-points.", "known_error": "It missed 20 measured barriers in covalent semiconductors by 0.14 eV on average (at worst 0.76 too low).", "barrier_eV": 1.62}, {"method": "RPA+ on r²SCAN's orbitals", "program": "dft", "how": "r²SCAN's value, plus the change from r²SCAN to exact exchange with random-phase correlation and a local short-range correction, evaluated once on r²SCAN's orbitals. That is for the whole cell of 64 sites at 500 eV, without the cores' correlation, at the one k-point (½, ½, 0).", "known_error": "It missed 19 measured barriers in covalent semiconductors by 0.11 eV on average (at worst 0.78 too low). Another k-point moved its change by up to 0.24 eV in a test with a small gap, and by 0.03 or less in four others.", "doubts": ["Some of these results are doubtful; see the notes after them."], "barrier_eV": 1.52, "each_run_with_its_scf": ["5.4 minutes on 32 vCPUs, with 13 GiB", "5.5 minutes on 32 vCPUs, with 13 GiB"], "notes_on_the_results": {"doubts": ["r²SCAN's gap at that k-point is only 0.40 eV in one structure, and the RPA is unsure at small gaps."]}}, {"method": "RPA+ on HSE06's orbitals", "program": "dft", "how": "HSE06's value, plus the change from HSE06 to exact exchange with random-phase correlation and a local short-range correction, evaluated once on HSE06's orbitals. That is for the whole cell of 64 sites at 500 eV, without the cores' correlation, at the one k-point (½, ½, 0).", "known_error": "It missed 20 measured barriers in covalent semiconductors by 0.11 eV on average (at worst 0.77 too low). Other k-points moved its change by up to 0.05 eV in five hops in Si and Ge.", "barrier_eV": 1.57, "each_run_with_its_scf": ["6.9 minutes on 32 vCPUs, with 17 GiB", "6.7 minutes on 32 vCPUs, with 17 GiB"]}, {"method": "CCSD(T) embedded in RPA+", "program": "dft", "how": "The value in RPA+ on HSE06's orbitals, plus the change when coupled cluster with singles, doubles and perturbative triples replaces it for 54 electrons on and around 1 S and 8 Si, in the same cell and at the same k-point. It keeps about 8 to 11 virtual natural orbitals for each occupied one, with an MP2 correction for more. The rest of the crystal stays in RPA+.", "known_error": "It missed 20 measured barriers in covalent semiconductors by 0.11 eV on average (at worst 0.73 too low). A larger region or more virtual orbitals moved it by up to 0.03 eV in five simple closed-shell hops.", "barrier_eV": 1.53, "each_run_with_its_scf_and_rpa": ["22.9 minutes on 32 vCPUs, with 39 GiB", "24.6 minutes on 32 vCPUs, with 39 GiB"]}], "warnings_in_those_runs": {"correlation_precision": "With these settings, the correlated method runs partly below double precision."}, "structures": {"about": "r²SCAN's places in the smaller cell, in Å, of the atoms near the change, at the minimum and then at the saddle, where like atoms are paired by nearness. The saddle needn't lie beside the minimum, so the arrows needn't show a single hop, and an atom's periodic image may be nearer to the guest than the place that is shown. A star marks CCSD(T)'s region.", "unit_cell_ang": [[5.444, 0.0, 0.0], [0.0, 5.444, 0.0], [0.0, 0.0, 5.444]], "supercell_ang": [[0.0, -10.888, 0.0], [-10.888, 0.0, 0.0], [0.0, 0.0, -10.888]], "atoms": ["S* 0.00 0.00 0.00 → 0.18 0.27 -0.25", "Si* 1.78 1.07 -0.30 → 2.23 0.60 0.10", "Si* -0.32 -1.05 1.79 → -0.30 -0.87 1.61", "Si* 2.81 2.11 1.46 → 2.91 2.19 1.53", "Si* 2.91 -0.64 -1.40 → 3.05 -0.80 -1.46", "Si* 0.13 2.25 -1.50 → -0.18 2.17 -1.43", "Si* -1.51 -2.23 0.14 → -1.47 -2.16 0.07", "Si* -1.30 0.71 -2.65 → -1.43 0.70 -2.76", "Si* -2.67 -0.70 -1.29 → -2.71 -0.69 -1.32"]}, "run_times": ["r²SCAN single point, in the DFT code, 2 runs (65 atoms): 12 to 13 s each on 16 vCPUs (AMD EPYC).", "HSE06 single point, in the DFT code, 2 runs (65 atoms): 49 to 64 s each on 16 vCPUs (AMD EPYC).", "RPA+ single point on r²SCAN's orbitals, in the DFT code, 2 runs (65 atoms): 326 to 332 s each on 32 vCPUs (AMD EPYC).", "RPA+ single point on HSE06's orbitals, in the DFT code, 2 runs (65 atoms): 402 to 415 s each on 32 vCPUs (AMD EPYC).", "CCSD(T) within RPA+ single point on HSE06's orbitals, in the DFT code, 2 runs (65 atoms): 1,379 to 1,476 s each on 32 vCPUs (AMD EPYC)."]}